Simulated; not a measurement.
{"property": "how strain changes a point defect's energies", "host": "polar Hf0.5Zr0.5O2 with its cations ordered", "formula": "HfZrO4", "defect": "Al on a site of Zr", "symbol": "Al_Zr", "method": "Plane-wave PAW DFT, in a supercell of 144 sites with one k-point away from Γ, Gaussian smearing of 0.01 eV and no symmetry, at 0 K and without vibrations, dispersion or spin–orbit coupling. Each charge starts from its own lowest site, structure and spin, which a search of many sites, rebonded shapes and random moves had found in r²SCAN and HSE06, without strain and with an older build. HSE06 relaxed the atoms to 0.005 eV/Å without strain, and to 0.01 at each strain of the series. DD-r²SCAN and r²SCAN each moved the atoms again, without strain. Each method has its own lattice and elastic constants, and its cutoff's middle is 510 eV in HSE06, 570 eV in DD-r²SCAN and 570 eV in r²SCAN. DD-r²SCAN is a dielectric-dependent global hybrid on r²SCAN, whose 20.5% of exact exchange is the inverse of r²SCAN's optical permittivity. Each relaxed cell was searched for lower electronic states. A strained one starts from the unstrained structure and magnetic order, so another form may come lower under strain. Dipoles come from the stress less the perfect supercell's, averaged over the defect's own symmetry. Charged formation energies have Kumagai and Oba's correction, with r²SCAN's static permittivity and its slope in the strain. Their dipoles take the band edge's own slope, in place of the program's estimated offset.", "known_error": "Against measurements, and as a share of their mean size, HSE06 missed the volumes of 12 dopants in Si, Ge, GaAs and diamond by 20% on average, the pressure shifts of 16 levels in Si, Ge, GaAs and InP by 19%, and the traceless dipoles of 6 defects in Si and diamond by 26%, with every clear sign right. Most of those levels' shifts are largely the band's own. No other host was checked, and so no oxide or nitride.", "definitions": "Strain and stress are positive in tension. The conventional cell's a lies along x and its b in the plane of x and y, and tensors are listed as xx, yy, zz, yz, xz and xy. The elastic dipole is minus the formation energy's slope in the strain, with the atoms' chemical potentials fixed. The relaxation volume is that energy's slope in the pressure, where 1 Å³ is 6.24 meV/GPa. It's the crystal's change of volume at a fixed number of sites. An atom's listed neighbours are only its nearest, and may leave out bonds that are over about a tenth longer. A charged defect's values depend on where its electrons go, and have the Fermi level tied to the valence band's top unless they name the conduction band. Where a strain splits either edge, dipoles and slopes take its mean, while the series takes the highest valence state and the lowest conduction one. Under biaxial strain the crystal is a film on the named plane with a free face, and under uniaxial stress a bar along the named direction with free sides, both by linear elasticity. The values hold only for the printed form and its copies under the host's symmetry. Any form on an unlike site or along an unlike bond wasn't strained, though it can lie close in energy and have slopes of the other sign.", "notes": ["By the search it can also take the charge 0 and +1, at which it wasn't strained.", "At a biaxial strain of -2% in HSE06, the charge -1 may have changed its form, as an atom moved 0.32 Å."], "host_crystal": {"space_group": "Pc", "a_b_c_Å": {"HSE06": [5.256, 5.046, 5.072], "DD-r²SCAN": [5.242, 5.034, 5.059], "r²SCAN": [5.265, 5.051, 5.078]}, "β_in_HSE06_degrees": 90.2, "volume_per_atom_Å3": {"HSE06": 11.21, "DD-r²SCAN": 11.13, "r²SCAN": 11.25}, "bulk_modulus_GPa": {"HSE06": 215, "DD-r²SCAN": 227, "r²SCAN": 214}, "elastic_constants_in_HSE06_GPa": {"C11": 370, "C12": 141, "C13": 105, "C22": 415, "C23": 132, "C25": 3, "C33": 406, "C35": 3, "C44": 95, "C46": -2, "C55": 88, "C66": 130}, "band_gap_eV": {"HSE06": 5.63, "DD-r²SCAN": 6.36, "r²SCAN": 4.47}, "gap_under_pressure_meV_per_GPa": {"HSE06": 10.9, "DD-r²SCAN": 13.5, "r²SCAN": 13.0}, "dipole_to_add_per_unit_charge_for_the_conduction_band_in_HSE06_eV": [-0.3, 3.6, 4.3, 0.0, 0.6, 0.0]}, "states": [{"charge": -1, "net_spin_μB": 0, "structure_in_HSE06": {"point_group_within_0.1_Å": "1", "in_words": "One Al has 6 O at 1.90 to 2.11 Å, and lies 0.28 Å from a site of Zr, which in the perfect crystal has 7 neighbours at a mean 2.16 Å. The host's other largest moves are O by 0.30 Å.", "nearest_atoms_Å": ["Al 0.00 0.00 0.00", "O -0.40 -0.90 1.62", "O 1.00 -1.40 -0.84", "O -1.56 -0.88 -0.83", "O 1.45 1.03 0.95", "O -0.72 1.35 -1.37", "O -1.10 1.42 1.10", "O 1.96 1.31 -1.59"]}, "Bader_charges_and_volumes_in_HSE06": "Al +2.59 e and 3.6 Å³; the perfect host's Hf +2.78 e and 9.7 Å³; the perfect host's O -1.38 e and 11.9 Å³; the perfect host's Zr +2.74 e and 9.8 Å³", "elastic_dipole_eV": {"HSE06": [-1.7, -4.8, -3.6, -3.8, -4.4, 2.6], "DD-r²SCAN": [-2.5, -5.3, -3.8, -4.1, -4.6, 2.7], "r²SCAN": [-2.1, -4.9, -3.6, -3.9, -4.4, 2.7]}, "relaxation_volume_Å3": {"HSE06": -2.3, "DD-r²SCAN": -2.6, "r²SCAN": -2.5}, "relaxation_volume_with_the_Fermi_level_at_the_conduction_band_Å3": {"HSE06": -4.1, "DD-r²SCAN": -4.8, "r²SCAN": -4.6}, "slopes_of_the_formation_energy": {"meV_per_%_of_biaxial_strain": {"(0 0 1)": {"HSE06": 43, "DD-r²SCAN": 55, "r²SCAN": 48}}, "meV_per_%_of_strain_under_uniaxial_stress": {"[1 0 0]": {"HSE06": -3, "DD-r²SCAN": 4, "r²SCAN": 1}}}}], "agreement_of_the_methods": "Each of the defect's volumes and slopes has 3 methods. Of the 3 that aren't close to zero, they agree on every sign, and their range is a median 15% of the largest size.", "series_in_HSE06": {"hydrostatic_pressure": {"volume_change_%": [-1.5, 0.0, 1.5], "pressure_GPa": [3.38, 0.0, -3.06], "band_gap_eV": [5.668, 5.627, 5.598], "charge_-1": {"change_in_formation_energy_meV": [-53, 0, 37], "mean_distance_from_Al_to_its_6_nearest_O_Å": [1.99, 1.995, 2.001]}}, "biaxial_strain_on_(0 0 1)": {"strain_%": [-2.0, -1.0, 0.0, 1.0, 2.0], "stress_GPa": [-10.21, -4.89, 0.0, 4.36, 8.01], "volume_change_per_unit_strain": 1.42, "band_gap_eV": [5.648, 5.638, 5.627, 5.625, 5.643], "rise_of_the_valence_top_beyond_its_mean_slope_meV": [0, -1, 0, -4, -19], "charge_-1": {"change_in_formation_energy_meV": [-180, -62, 0, 20, -6], "mean_distance_from_Al_to_its_6_nearest_O_Å": [2.025, 1.993, 1.995, 2.0, 2.005]}}, "uniaxial_stress_along_[1 0 0]": {"strain_%": [-1.0, 0.0, 1.0], "stress_GPa": [-3.24, 0.0, 2.98], "volume_change_per_unit_strain": 0.55, "band_gap_eV": [5.607, 5.627, 5.648], "charge_-1": {"change_in_formation_energy_meV": [-6, 0, -13], "mean_distance_from_Al_to_its_6_nearest_O_Å": [1.997, 1.995, 1.993]}}}, "run_times": ["HSE06 relaxation and search for lower states of the perfect supercell, in the DFT code (144 atoms): 38 s on one H100.", "HSE06 relaxation and search for lower states, in the DFT code (144 atoms): 40 s on one H100.", "HSE06 relaxations and searches for lower states under strain of the perfect supercell, in the DFT code, 2 runs (144 atoms): 71 to 140 s each on one H200.", "HSE06 relaxations and searches for lower states under strain of the perfect supercell, in the DFT code (144 atoms): 72 s on one H100.", "HSE06 relaxations and searches for lower states under strain, in the DFT code (144 atoms): 258 s on one H200.", "DD-r²SCAN relaxation and search for lower states of the perfect supercell, in the DFT code (144 atoms): 51 s on one H100.", "DD-r²SCAN relaxation and search for lower states, in the DFT code (144 atoms): 51 s on one H100.", "r²SCAN relaxation and search for lower states of the perfect supercell, in the DFT code (144 atoms): 185 s on 8 vCPUs (AMD EPYC).", "r²SCAN relaxation and search for lower states, in the DFT code (144 atoms): 319 s on 8 vCPUs (AMD EPYC)."]}